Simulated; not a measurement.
{"series": "Adsorption of compounds of Ru on a free monolayer of h-BN", "what_changes": "the ligands", "about": "These values are gathered from the members' own records, and the series may have further members that aren't given here. A pair of members is compared in the methods that have both. The methods disagree on it if two put it in opposite orders, each by more than any stated margin, and it's otherwise too close to tell if one is within that margin. Signs are counted likewise. A percentage is null where the mean size is within the margin. Agreement between methods doesn't show that they're right.", "quantities": [{"quantity": "adsorption energy, in eV", "methods_and_checks": ["Plane-wave PAW DFT, with one adsorbate in a periodic slab's cell. A learned potential proposed the poses, r²SCAN+rVV10 relaxed the best, and the other functionals took its lowest structure, which they relaxed again on metals and left as it was elsewhere, so another form may be lower in them. Each value is for the lowest structure found in which the adsorbate stays whole, counted from the clean slab and the free adsorbate, and is negative for binding. A member that reacted in every start, or in effect in its lowest structure, is missing. Reactions weren't searched for and no barrier was calculated, so a member with no remark on a lower product may be only metastable too. Members can also differ in their cell, as each one's coverage shows, and unlike surfaces in their slab's thickness and in how fully they're ended."], "members": [{"member": "RuO4", "note": "0.7 per nm²; no bond to the surface; its class is unchecked against measurements", "r²SCAN+rVV10": -0.36, "rev-vdW-DF2": -0.29, "RPBE-D3": -0.37, "HSE06-D3": -0.36, "ωB97M-V": -0.34}, {"member": "RuCp2", "note": "0.7 per nm²; no bond to the surface; its class is unchecked against measurements", "r²SCAN+rVV10": -0.45, "rev-vdW-DF2": -0.42, "RPBE-D3": -0.46, "HSE06-D3": -0.51, "ωB97M-V": -0.54}, {"member": "Ru(EtCp)2", "note": "0.7 per nm²; no bond to the surface; its class is unchecked against measurements", "r²SCAN+rVV10": -0.69, "rev-vdW-DF2": -0.67, "RPBE-D3": -0.68, "HSE06-D3": -0.76, "ωB97M-V": -0.81}], "agreement": {"margin": 0.05, "all methods": {"on_each_member's_sign": {"agree": 3, "disagree": 0}, "on_each_pair's_order": {"agree": 3, "disagree": 0}}, "rev-vdW-DF2 against r²SCAN+rVV10": {"on_each_member's_sign": {"agree": 3, "disagree": 0}, "on_each_pair's_order": {"agree": 3, "disagree": 0}, "mean_difference": 0.04, "mean_absolute_difference_as_percent_of_the_mean_size": 8.0, "mean_absolute_difference_in_changes_between_members_as_percent_of_their_mean_size": 15.2}, "RPBE-D3 against r²SCAN+rVV10": {"on_each_member's_sign": {"agree": 3, "disagree": 0}, "on_each_pair's_order": {"agree": 3, "disagree": 0}, "mean_difference": -0.00333, "mean_absolute_difference_as_percent_of_the_mean_size": 2.0, "mean_absolute_difference_in_changes_between_members_as_percent_of_their_mean_size": 6.1}, "HSE06-D3 against r²SCAN+rVV10": {"on_each_member's_sign": {"agree": 3, "disagree": 0}, "on_each_pair's_order": {"agree": 3, "disagree": 0}, "mean_difference": -0.0433, "mean_absolute_difference_as_percent_of_the_mean_size": 8.7, "mean_absolute_difference_in_changes_between_members_as_percent_of_their_mean_size": 21.2}, "ωB97M-V against r²SCAN+rVV10": {"on_each_member's_sign": {"agree": 3, "disagree": 0}, "on_each_pair's_order": {"agree": 3, "disagree": 0}, "mean_difference": -0.0633, "mean_absolute_difference_as_percent_of_the_mean_size": 15.3, "mean_absolute_difference_in_changes_between_members_as_percent_of_their_mean_size": 42.4}}}]}